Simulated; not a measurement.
{"formula": "Y3Cu4P4O2", "space_group": "I4/mmm", "property": "plasma frequency and Fermi velocity", "method": {"name": "r²SCAN", "program": "The DFT code and BoltzTraP2 26.3.1", "known_error": "In our tests on 28 metals, its plasma frequencies missed the measured ones by 13% in the median and were mostly too high, most of all in the magnets Fe and FeSn, at 1.7 and 2.6 times the measured."}, "notes": ["BoltzTraP2 interpolated the bands from 1872 irreducible k-points. The sums over the Fermi surface are at 300 K, without spin–orbit coupling. The plasma frequency is Drude's, unscreened. All electrons are taken to have one mean free path λ, which isn't calculated. Correlations that make electrons heavier are left out."], "values": {"plasma_frequency_eV": 2.83, "rms_fermi_velocity_1e5_m_per_s": 5.21, "resistivity_times_mean_free_path_1e-16_ohm_m2": 35.6, "lowest_plasma_frequency_eV": 0.68, "highest_plasma_frequency_eV": 3.43, "resistivity_times_mean_free_path_along_best_axis_1e-16_ohm_m2": 24.6, "resistivity_times_mean_free_path_along_worst_axis_1e-16_ohm_m2": 353}, "structure": {"cell": {"a": 3.872, "c": 26.388}, "sites": [["Y", "2a", 0, 0, 0], ["Y", "4e", 0, 0, 0.292], ["Cu", "8g", 0, 0.5, 0.095], ["P", "4e", 0, 0, 0.144], ["P", "4e", 0, 0, 0.4578], ["O", "4d", 0, 0.5, 0.25]], "relaxed_in": "r²SCAN", "starting_structure": "a guess, made by putting other elements into another crystal's structure, and relaxing or resizing it with learned potentials"}, "ground_state": {"method": "r²SCAN", "program": "dft", "energy_above_hull_meV_per_atom": 18, "magnetic_order": "none"}, "notes_on_the_results": {"notes": ["The plasma frequency is 3.43 eV in the ab plane and 0.68 along c, with a root mean square of 2.83. On their own k-mesh, these sums have 0.17 states per eV and atom at the Fermi level.", "The resistivity times λ is 24.6 × 10⁻¹⁶ Ω m² in the ab plane and 353 along c, with a harmonic mean of 35.6."]}, "run_times": {"this_property": ["r²SCAN single point with band energies (13 atoms, 200 k-points, bands at 51 k-points): 19 s on 4 vCPUs (AMD EPYC).", "r²SCAN single point with band energies, 9 runs (13 atoms, 200 k-points): from 11 s (bands at 119 k-points) to 27 s (bands at 936 k-points) on 16 vCPUs (AMD EPYC), summing to 3.0 min.", "BoltzTraP2, band interpolation and Boltzmann transport, 5 runs (13 atoms, 5 bands): from 3 s (51 irreducible k-points) to 26 s (1,872 irreducible k-points) on 4 vCPUs (AMD EPYC), summing to 40 s.", "Together these used 52 vCPU-minutes."]}}